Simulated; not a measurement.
{"formula": "Fr2Tl3Cl5", "space_group": "C2/m", "property": "orbital make-up of the electronic states", "method": {"name": "r²SCAN+rVV10, with Löwdin's projections of the states", "program": "our DFT code", "known_error": "In our tests on 61 crystals, our DFT code and VASP agreed within 0.05 eV on a centre and 1 point on a share nine times in ten, but another choice of orbitals often changes a share by 10 to 60% of itself, and typically moves a centre by 0.1 eV, or by 0.3 for an early metal's d and 0.7 for a metal's p."}, "notes": ["Our DFT code projects the states on free atoms' orbitals, made orthogonal by Löwdin's method, and our own script averages over energy, so counts and shares are approximate.", "A shell's centre is the mean energy of the middle 80% of its filled states, over all its element's atoms, and its marks are the means around their 10% and 90% points. Its count includes its share of the bonds, so a formally empty shell has one too.", "Energies are from the valence-band top, and states are counted down to −17 eV. A shell may have gaps between its marks, so its centre is a mean and needn't be a level. Weight in a distant band can pull a mark far out, and the centre too.", "The shares of the highest filled and the lowest empty state are means over any states that are degenerate with them. Those within 0.3 eV can differ, since a flatter band nearby can outweigh that state.", "The rest of the states lies in shells that aren't named, such as most elements' outer s, or in no orbital, as between the atoms. Most metals' empty p shells aren't projected on, so their neighbours' counts and shares take in part of that weight.", "These states are calculated without spin–orbit coupling, which would split Tl 6p.", "The remaining notes are on the crystal's structure and ground state.", "Nearly all the compounds of Fr from which the hull is built are copies of like elements' compounds, so a missing competing phase is likelier than usual.", "Without spin–orbit coupling, the gap in r²SCAN+rVV10 of a halide of Tl or Pb is typically about 10% too narrow.", "With spin–orbit coupling a gap in r²SCAN+rVV10 is usually too narrow, so it needn't be nearer the real one than the gap without."], "values": {"filled_shells": {"Tl 6s": {"electrons_per_atom": 1.9, "centre_eV": -3.32, "lower_mark_eV": -4.6, "upper_mark_eV": -0.3}, "Tl 6p": {"electrons_per_atom": 0.8, "centre_eV": null, "lower_mark_eV": null, "upper_mark_eV": -1.5}, "Cl 3p": {"electrons_per_atom": 5.6, "centre_eV": -1.66, "lower_mark_eV": -3.1, "upper_mark_eV": -0.7}}, "shares_within_0.3_eV_of_the_valence_band_top_percent": {"Cl 3p": 66, "Tl 6s": 31, "Tl 6p": 1, "the rest": 2}, "shares_within_0.3_eV_of_the_conduction_band_bottom_percent": {"Tl 6p": 78, "Cl 3p": 10, "Tl 6s": 1, "the rest": 12}, "shares_of_the_highest_filled_state_percent": {"Cl 3p": 65, "Tl 6s": 33, "the rest": 2}, "shares_of_the_lowest_empty_state_percent": {"Tl 6p": 78, "Cl 3p": 9, "the rest": 12}}, "structure": {"cell": {"a": 16.85, "b": 4.539, "c": 11.945, "beta": 126.36}, "sites": [["Fr", "4i", 0.1684, 0, 0.7665], ["Tl", "2a", 0, 0, 0], ["Tl", "4i", 0.3866, 0, 0.6291], ["Cl", "2d", 0, 0.5, 0.5], ["Cl", "4i", 0.2033, 0, 0.3052], ["Cl", "4i", 0.4082, 0, 0.0826]], "relaxed_in": "r²SCAN+rVV10", "starting_structure": "a guess, made by putting other elements into another crystal's structure, with its cell estimated from like compounds, by learned potentials and a fit to DFT's volumes"}, "ground_state": {"method": "r²SCAN+rVV10", "program": "our DFT code", "energy_above_hull_meV_per_atom": 52, "magnetic_order": "none"}, "notes_on_the_results": {"notes": ["Part of Tl 6p lies far down, among the s bands, which pull its lower mark down to −14.0 eV, and can pull its centre too, which comes out at −4.26 eV, so neither is given as a value."]}, "run_times": {"this_property": ["Our DFT code, r²SCAN+rVV10 single point with density of states (10 atoms, 6×6×6 k-mesh, 13×13×13 k-mesh for the density of states): 66 s on 16 vCPUs (AMD EPYC)."]}}